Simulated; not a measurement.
{"material": "Fm-3m LaN(100) on Pca2₁ PtGeSe(010)", "family": "junctions of semiconductors and insulators", "design": {"substrate": "PtGeSe", "film": "LaN", "fit": 1}, "method": "One abrupt interface between two stoichiometric slabs in vacuum, at 0 K, with the film strained to the substrate. Indices are on the axes of each space group's standard setting. Each crystal was relaxed beforehand in r²SCAN+rVV10 in VASP. The learned potential PET-MAD ranked its faces and endings, and with D3 chose the arrangement, and but for magnetic metals and some other magnets set the film's thinning and inner displacements and each slab's far face, which DFT holds as they are. r²SCAN+rVV10 in our DFT code (PAW, 480 eV, dipole correction) relaxed up to 6 Å on each side of the interface, and the same atoms of each slab alone, for up to three pairs of endings. The values are those of the pair with the highest work of separation less the cost of its two cuts, which is the potential's less what the bare slabs gain in DFT. Band edges are those of the unstrained bulk crystals in HSE06, plus any spin–orbit shift from r²SCAN in VASP, lined up by the atoms' potentials in each slab's middle, and followed to the interface along any field there.", "check_against_measurements": {"summary": "The valence offsets were compared with published measurements on 103 pairs, whatever face was measured, and the conduction offsets on 40, many of them derived from measured gaps. They were 0.91 and 0.93 eV off (root mean square). Half of the valence offsets were within 0.38 eV, but 19 missed by over 1 eV, and the worst by 3.9 eV. Sorted afterwards, those with a face that is said to be made neutral by a partly filled plane, or with a warning of a field, did no better than predicting no change, and those with a gap of over 6 eV were about 1.2 eV off. The work and the dipole are unchecked. About a fifth of the library was added after this comparison: most of its magnets, ordered alloys and semimetals, every crystal of over 24 atoms, and those with Pr, Nd or a noble gas.", "properties": {"valence offset": {"bar": "missed, with a mean error in a change of 0.92 eV, against a bar of 0.35 and 1.76 for predicting no change", "least_change_taken_as_resolved": "0.95 eV"}, "conduction offset": {"bar": "missed, with a mean error in a change of 0.70 eV, against a bar of 0.35 and 1.42 for predicting no change", "least_change_taken_as_resolved": "0.95 eV"}}}, "known_limit": "Our DFT code often warns that a k-mesh, which is shifted off Γ, lacks the crystal's symmetry. For 107 bulk crystals with that warning, the HSE06 gaps were within 0.1 eV of VASP's. Its effect on the slabs is untested.", "warnings": ["Nothing tests how far the two crystals would react in time, or whether this interface could be grown. Other faces, endings or oxygen contents can give very different values."], "caution": "Some of these results are doubtful; see the notes after them.", "substrate": {"formula": "PtGeSe", "space_group": "Pca2_1", "lattice_lengths_A": [6.037, 6.093, 6.01], "face": "(010)", "cells_in_the_ending": 1, "outer_planes_before_relaxing": "Se₂, Pt₂ at 0.8 Å, Ge₂ at 1.5 Å, Ge₂ at 3.0 Å", "on_the_relaxed_bare_face": "each element's outermost atom lies at a depth of 0.0 Å for Se, 0.9 Å for Pt and 1.4 Å for Ge", "hse06_gap_eV": 0.9, "r2scan_rvv10_gap_without_spin_orbit_coupling_eV": 0.67, "spin_orbit_coupling_included": true, "bare_ionisation_energy_eV": 5.9, "bare_electron_affinity_eV": 5.0}, "film": {"formula": "LaN", "space_group": "Fm-3m", "lattice_lengths_A": [5.29, 5.29, 5.29], "face": "(100)", "cells_in_the_ending": 1, "outer_planes_before_relaxing": "LaN, LaN at 2.6 Å", "on_the_relaxed_bare_face": "each element's outermost atom lies at a depth of 0.0 Å for La and 0.1 Å for N", "note": "The lattice lengths are the unstrained crystal's, and the bare levels the strained film's.", "hse06_gap_eV": 0.64, "r2scan_rvv10_gap_without_spin_orbit_coupling_eV": 0.13, "spin_orbit_coupling_included": true, "bare_ionisation_energy_eV": 3.54, "bare_electron_affinity_eV": 2.9}, "fit": "5 cells of LaN(100) on 2 of PtGeSe(010), with [031] along [101], in 72.6 Å² and 186 atoms; the film is strained by +2.1% and +1.6% in the plane and −0.8% along its normal", "values": {"valence_offset_eV": 0.21, "conduction_offset_eV": -0.04, "work_of_separation_J_per_m2": 0.84, "shortest_distance_across_A": 3.14, "interface_dipole_eV": -2.15, "alignment": "between types I and II, as the two conduction edges are nearly level"}, "standard_errors": {}, "definitions": {"valence_offset_eV": "The film's valence edge less the substrate's.", "conduction_offset_eV": "The film's conduction edge less the substrate's.", "work_of_separation_J_per_m2": "The energy to part the interface into two relaxed slabs, with the film still strained.", "shortest_distance_across_A": "The shortest distance between an atom of the substrate and one of the film.", "interface_dipole_eV": "How far joining raises the film's levels against the substrate's, from where a common vacuum level puts them."}, "search": ["the learned potential PET-MAD, with D3's dispersion, relaxed 32 placings, and has a work of separation of 1.14 J/m² for this one", "PtGeSe ends, before relaxing and in one cell of its face, in Se₂, Pt₂ at 0.8 Å, Ge₂ at 1.5 Å, Ge₂ at 3.0 Å", "LaN ends, before relaxing and in one cell of its face, in LaN, LaN at 2.6 Å"], "other_endings": [], "bonding": "shortest distance across 3.14 Å (La–Se, the film's atom first); contacts within 1.17 times their covalent radii and 0.7 Å of both atoms' shortest: La–Se 11.0 per nm² at 3.14–3.46 Å, La–Pt 4.1 per nm² at 3.48–3.85 Å", "structure": {"cell_A": [[6.01, 6.037, 0.0], [-6.01, 6.037, 0.0], [0.0, 0.0, 60.48]], "symbols": "Se Se Pt Pt Ge Ge Ge Ge Pt Pt Se Se Se Se Pt Pt Ge Ge Ge Ge Pt Pt Se Se Se Se Pt Pt Ge Ge Ge Ge Pt Pt Se Se Se Se Pt Pt Ge Ge Ge Ge Pt Pt Se Se Se Se Pt Pt Ge Ge Ge Ge Pt Pt Se Se Se Se Pt Pt Ge Ge Ge Ge Pt Pt Se Se Se Se Pt Pt Ge Ge Ge Ge Pt Pt Se Se Se Se Pt Pt Ge Ge Ge Ge Pt Pt Se Se La N La N La N La N La N La N La N La N La N La N La N La N La N La N La N La N La N La N La N La N La N La N La N La N La N La N La N La N La N La N La N La N La N La N La N La N La N La N La N La N La N La N La N La N La N", "substrate_atoms": 96, "positions_from_the_learned_potential_A": [[3.71, 5.34, 7.21], [0.71, 3.72, 7.21], [5.99, 6.03, 8.09], [2.98, 3.03, 8.09], [-3.73, 6.74, 8.63], [-0.72, 8.35, 8.62], [5.25, 5.31, 10.27], [2.25, 3.74, 10.27], [3.0, 6.0, 10.92], [-0.01, 3.06, 10.92], [0.68, 0.71, 11.67], [-2.32, 8.34, 11.67], [3.7, 5.33, 13.35], [0.69, 3.72, 13.35], [0.02, 0.05, 14.1], [-2.98, 9.0, 14.1], [-3.71, 6.75, 14.8], [-0.71, 8.34, 14.8], [-0.71, 11.36, 16.32], [2.3, 3.73, 16.32], [3.03, 5.98, 17.02], [0.02, 3.07, 17.02], [0.69, 0.7, 17.78], [-2.31, 8.35, 17.78], [3.7, 5.33, 19.44], [0.69, 3.72, 19.44], [0.02, 0.05, 20.19], [-2.98, 9.0, 20.19], [-3.71, 6.75, 20.89], [-0.71, 8.34, 20.89], [-0.71, 11.36, 22.42], [2.3, 3.73, 22.42], [3.03, 5.98, 23.12], [0.02, 3.07, 23.12], [0.69, 0.7, 23.87], [-2.31, 8.35, 23.87], [3.7, 5.33, 25.54], [0.7, 3.72, 25.54], [0.02, 0.04, 26.29], [-2.99, 9.02, 26.29], [-3.73, 6.76, 26.95], [-0.73, 8.32, 26.94], [-0.7, 11.34, 28.58], [2.3, 3.76, 28.56], [3.04, 6.02, 29.12], [0.03, 3.04, 29.16], [-5.23, 6.78, 29.95], [-2.26, 8.32, 29.92], [-2.3, 5.34, 7.21], [0.71, 9.75, 7.21], [-0.02, 6.03, 8.09], [2.98, 9.07, 8.09], [2.28, 6.74, 8.63], [-0.72, 2.32, 8.62], [-0.76, 5.31, 10.27], [2.25, 9.78, 10.27], [-3.01, 6.0, 10.92], [-0.01, 9.1, 10.92], [0.68, 6.75, 11.67], [3.69, 8.34, 11.67], [-2.31, 5.33, 13.35], [0.69, 9.76, 13.35], [0.02, 6.09, 14.1], [3.03, 9.0, 14.1], [2.3, 6.75, 14.8], [-0.71, 2.3, 14.8], [-0.71, 5.32, 16.32], [-3.71, 3.73, 16.32], [-2.98, 5.98, 17.02], [0.02, 9.11, 17.02], [0.69, 6.74, 17.78], [3.7, 8.35, 17.78], [-2.31, 5.33, 19.44], [0.69, 9.76, 19.44], [0.02, 6.09, 20.19], [3.03, 9.0, 20.19], [2.3, 6.75, 20.89], [-0.71, 2.3, 20.89], [-0.71, 5.32, 22.42], [-3.71, 3.73, 22.42], [-2.98, 5.98, 23.12], [0.02, 9.11, 23.12], [0.69, 6.74, 23.87], [3.7, 8.35, 23.87], [-2.31, 5.33, 25.54], [0.7, 9.76, 25.54], [0.01, 6.07, 26.28], [3.02, 9.02, 26.29], [2.27, 6.77, 26.91], [-0.73, 2.29, 26.94], [-0.7, 5.31, 28.56], [-3.71, 3.74, 28.57], [-2.97, 6.01, 29.15], [0.04, 9.07, 29.16], [0.76, 6.75, 29.94], [-2.24, 2.3, 29.94], [0.51, 11.09, 53.27], [1.71, 8.66, 53.19], [1.71, 8.67, 50.78], [0.5, 11.09, 50.86], [0.51, 11.08, 48.21], [1.71, 8.67, 48.21], [1.71, 8.67, 45.59], [0.51, 11.08, 45.59], [0.51, 11.08, 42.96], [1.71, 8.67, 42.96], [1.71, 8.67, 40.34], [0.51, 11.08, 40.34], [0.51, 11.08, 37.72], [1.71, 8.67, 37.72], [1.74, 8.66, 35.14], [0.52, 11.11, 35.19], [0.52, 11.07, 32.59], [1.4, 8.74, 32.8], [-1.89, 3.84, 53.27], [-0.7, 1.41, 53.19], [-0.69, 1.42, 50.78], [-1.9, 3.84, 50.86], [-1.9, 3.84, 48.21], [-0.69, 1.42, 48.21], [-0.69, 1.42, 45.59], [-1.9, 3.84, 45.59], [-1.9, 3.84, 42.96], [-0.69, 1.42, 42.96], [-0.69, 1.42, 40.34], [-1.9, 3.84, 40.34], [-1.9, 3.84, 37.72], [-0.69, 1.42, 37.72], [-0.67, 1.45, 35.15], [-1.9, 3.84, 35.17], [-1.85, 3.92, 32.57], [-0.88, 1.22, 32.85], [-0.69, 7.46, 53.27], [0.5, 5.03, 53.19], [0.51, 5.05, 50.78], [-0.7, 7.46, 50.86], [-0.69, 7.46, 48.21], [0.51, 5.04, 48.21], [0.51, 5.04, 45.59], [-0.69, 7.46, 45.59], [-0.69, 7.46, 42.96], [0.51, 5.04, 42.96], [0.51, 5.04, 40.34], [-0.69, 7.46, 40.34], [-0.69, 7.46, 37.72], [0.51, 5.04, 37.72], [0.53, 5.06, 35.14], [-0.72, 7.47, 35.16], [-0.71, 7.58, 32.58], [0.45, 4.7, 32.78], [2.91, 6.26, 53.27], [-1.9, 9.86, 53.19], [-1.89, 9.88, 50.78], [2.9, 6.26, 50.86], [2.91, 6.25, 48.21], [-1.9, 9.87, 48.21], [-1.9, 9.87, 45.59], [2.91, 6.25, 45.59], [2.91, 6.25, 42.96], [-1.9, 9.87, 42.96], [-1.9, 9.87, 40.34], [2.91, 6.25, 40.34], [2.91, 6.25, 37.72], [-1.9, 9.87, 37.72], [-1.88, 9.88, 35.17], [2.86, 6.26, 35.17], [3.02, 6.24, 32.55], [-1.99, 9.96, 32.81], [1.71, 2.63, 53.27], [-3.1, 6.24, 53.19], [-3.09, 6.25, 50.78], [1.7, 2.63, 50.86], [1.71, 2.63, 48.21], [-3.1, 6.25, 48.21], [-3.1, 6.25, 45.59], [1.71, 2.63, 45.59], [1.71, 2.63, 42.96], [-3.1, 6.25, 42.96], [-3.1, 6.25, 40.34], [1.71, 2.63, 40.34], [1.71, 2.63, 37.72], [-3.1, 6.25, 37.72], [-3.1, 6.26, 35.14], [1.74, 2.63, 35.14], [1.74, 2.7, 32.55], [-3.05, 6.06, 32.78]], "relaxed_positions_A": [[3.71, 5.34, 7.21], [0.71, 3.72, 7.21], [5.99, 6.03, 8.09], [2.98, 3.03, 8.09], [-3.73, 6.74, 8.63], [-0.72, 8.35, 8.62], [5.25, 5.31, 10.27], [2.25, 3.74, 10.27], [3.0, 6.0, 10.92], [-0.01, 3.06, 10.92], [0.68, 0.71, 11.67], [-2.32, 8.34, 11.67], [3.7, 5.33, 13.35], [0.69, 3.72, 13.35], [0.02, 0.05, 14.1], [-2.98, 9.0, 14.1], [-3.71, 6.75, 14.8], [-0.71, 8.34, 14.8], [-0.71, 11.36, 16.32], [2.3, 3.73, 16.32], [3.03, 5.98, 17.02], [0.02, 3.07, 17.02], [0.69, 0.7, 17.78], [-2.31, 8.35, 17.78], [3.7, 5.33, 19.44], [0.69, 3.72, 19.44], [0.02, 0.05, 20.19], [-2.98, 9.0, 20.19], [-3.71, 6.75, 20.89], [-0.71, 8.34, 20.89], [-0.71, 11.36, 22.42], [2.3, 3.73, 22.42], [3.03, 5.98, 23.12], [0.02, 3.07, 23.12], [0.69, 0.7, 23.87], [-2.31, 8.35, 23.87], [3.7, 5.33, 25.54], [0.69, 3.72, 25.54], [0.02, 0.04, 26.3], [-2.99, 9.01, 26.3], [-3.73, 6.76, 26.97], [-0.74, 8.32, 26.96], [-0.65, 11.33, 28.57], [2.33, 3.75, 28.55], [3.09, 6.0, 29.12], [0.06, 3.05, 29.15], [-5.2, 6.78, 29.95], [-2.22, 8.32, 29.94], [-2.3, 5.34, 7.21], [0.71, 9.75, 7.21], [-0.02, 6.03, 8.09], [2.98, 9.07, 8.09], [2.28, 6.74, 8.63], [-0.72, 2.32, 8.62], [-0.76, 5.31, 10.27], [2.25, 9.78, 10.27], [-3.01, 6.0, 10.92], [-0.01, 9.1, 10.92], [0.68, 6.75, 11.67], [3.69, 8.34, 11.67], [-2.31, 5.33, 13.35], [0.69, 9.76, 13.35], [0.02, 6.09, 14.1], [3.03, 9.0, 14.1], [2.3, 6.75, 14.8], [-0.71, 2.3, 14.8], [-0.71, 5.32, 16.32], [-3.71, 3.73, 16.32], [-2.98, 5.98, 17.02], [0.02, 9.11, 17.02], [0.69, 6.74, 17.78], [3.7, 8.35, 17.78], [-2.31, 5.33, 19.44], [0.69, 9.76, 19.44], [0.02, 6.09, 20.19], [3.03, 9.0, 20.19], [2.3, 6.75, 20.89], [-0.71, 2.3, 20.89], [-0.71, 5.32, 22.42], [-3.71, 3.73, 22.42], [-2.98, 5.98, 23.12], [0.02, 9.11, 23.12], [0.69, 6.74, 23.87], [3.7, 8.35, 23.87], [-2.32, 5.34, 25.54], [0.69, 9.76, 25.54], [0.01, 6.07, 26.3], [3.02, 9.02, 26.29], [2.26, 6.78, 26.93], [-0.74, 2.28, 26.95], [-0.67, 5.32, 28.58], [-3.66, 3.73, 28.58], [-2.95, 6.02, 29.17], [0.09, 9.06, 29.16], [0.82, 6.74, 29.94], [-2.2, 2.28, 29.93], [0.48, 11.1, 53.32], [1.68, 8.67, 53.24], [1.69, 8.68, 50.83], [0.47, 11.1, 50.91], [0.48, 11.09, 48.26], [1.68, 8.68, 48.26], [1.68, 8.68, 45.64], [0.48, 11.09, 45.64], [0.48, 11.09, 43.02], [1.68, 8.68, 43.02], [1.68, 8.68, 40.39], [0.48, 11.09, 40.39], [0.48, 11.09, 37.77], [1.68, 8.68, 37.77], [1.71, 8.68, 35.15], [0.51, 11.1, 35.17], [0.49, 11.12, 32.6], [1.4, 8.73, 32.81], [-1.92, 3.85, 53.32], [-0.73, 1.42, 53.24], [-0.72, 1.43, 50.83], [-1.93, 3.85, 50.91], [-1.92, 3.85, 48.26], [-0.72, 1.43, 48.26], [-0.72, 1.43, 45.64], [-1.92, 3.85, 45.64], [-1.92, 3.85, 43.02], [-0.72, 1.43, 43.02], [-0.72, 1.43, 40.39], [-1.92, 3.85, 40.39], [-1.92, 3.85, 37.77], [-0.72, 1.43, 37.77], [-0.69, 1.47, 35.16], [-1.93, 3.84, 35.16], [-1.89, 3.91, 32.59], [-0.87, 1.19, 32.87], [-0.72, 7.47, 53.32], [0.48, 5.04, 53.24], [0.48, 5.06, 50.83], [-0.73, 7.48, 50.91], [-0.72, 7.47, 48.26], [0.48, 5.06, 48.26], [0.48, 5.06, 45.64], [-0.72, 7.47, 45.64], [-0.72, 7.47, 43.02], [0.48, 5.06, 43.02], [0.48, 5.06, 40.39], [-0.72, 7.47, 40.39], [-0.72, 7.47, 37.77], [0.48, 5.06, 37.77], [0.5, 5.07, 35.15], [-0.73, 7.47, 35.13], [-0.72, 7.53, 32.6], [0.39, 4.74, 32.79], [2.88, 6.27, 53.32], [-1.93, 9.87, 53.24], [-1.92, 9.89, 50.83], [2.88, 6.27, 50.91], [2.88, 6.26, 48.26], [-1.92, 9.89, 48.26], [-1.92, 9.89, 45.64], [2.88, 6.26, 45.64], [2.88, 6.26, 43.02], [-1.92, 9.89, 43.02], [-1.92, 9.89, 40.39], [2.88, 6.26, 40.39], [2.88, 6.26, 37.77], [-1.92, 9.89, 37.77], [-1.9, 9.9, 35.17], [2.84, 6.27, 35.15], [2.98, 6.27, 32.59], [-2.08, 9.96, 32.82], [1.68, 2.64, 53.32], [-3.13, 6.25, 53.24], [-3.12, 6.26, 50.83], [1.67, 2.65, 50.91], [1.68, 2.64, 48.26], [-3.13, 6.26, 48.26], [-3.13, 6.26, 45.64], [1.68, 2.64, 45.64], [1.68, 2.64, 43.02], [-3.13, 6.26, 43.02], [-3.13, 6.26, 40.39], [1.68, 2.64, 40.39], [1.68, 2.64, 37.77], [-3.13, 6.26, 37.77], [-3.13, 6.27, 35.15], [1.71, 2.64, 35.12], [1.73, 2.73, 32.56], [-3.06, 6.08, 32.79]], "largest_force_eV_per_A": 0.015}, "notes_on_the_results": {"warnings": ["The slab of LaN carries a field, by which its levels are put 0.17 eV higher at the interface than in its middle. The values are less sure for that."]}, "run_times": ["structure search with the learned potential PET-MAD and D3 (186 atoms): 246 s on 16 vCPUs (AMD EPYC).", "r²SCAN+rVV10 potentials and edges of a bulk crystal in our DFT code, 2 runs (2 to 12 atoms): 3 to 9 s each on 16 vCPUs (AMD EPYC).", "HSE06 band edges of a bulk crystal in our DFT code, 2 runs (2 to 12 atoms): 4 to 22 s each on 16 vCPUs (AMD EPYC).", "r²SCAN+rVV10 relaxation of a slab in our DFT code, 3 runs (90 to 186 atoms): 157 to 1,257 s each on 16 vCPUs (Intel Xeon).", "r²SCAN+rVV10 single point of a slab in our DFT code (186 atoms): 439 s on 60 vCPUs (AMD EPYC).", "r²SCAN+rVV10 single point of a slab in our DFT code, 2 runs (90 to 96 atoms): 186 to 231 s each on 16 vCPUs (AMD EPYC, Intel Xeon)."]}